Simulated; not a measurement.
{"reaction": "ScBr3 + Si2H6 → Sc(SiH3)Br2 + SiH3Br", "what": "Silylation in the gas: Br on Sc changes places with SiH3 on the Si of Si2H6.", "about": "One reaction of two uncharged molecules in the gas. The first is a precursor for atomic layer or chemical vapour deposition, a fragment of one or the product of its earlier exchanges, and the other a co-reactant, etchant, by-product or radical that it may meet. Such reactions run where doses overlap, and are only analogues of those on a surface. The reaction was listed by rule, so the same pair may react faster in another way, and its molecules may never have been made. Each is taken as a monomer, though some, such as BH3 and many of Al's, dimerise. Formulas show which atoms are joined, and no multiple bonds.", "method": {"program": "PySCF 2.15.1, in Gaussian basis sets with density fitting. Elements beyond Kr have scalar-relativistic core potentials, and lighter ones no relativity.", "search": "The learned potential OrbMol-v2 searched each molecule's shapes, conformers and spins. It sought the path from random guesses with the bonds half made, and by drawing the free molecules together, and followed each saddle down on both sides. Isomers of one complex are taken to interconvert freely.", "structures": "The lowest few forms of each molecule and the lowest path's saddles were relaxed in ωB97X-D3(BJ), in def2-TZVP with def2-SVP on C and H. So were that path's intermediates, and the reactants' complex and the deepest one where the potential binds them by over 34 kJ/mol, in one whole spin. That functional also gave the harmonic vibrations (by finite differences), the dipoles, the Mayer bond orders and the Hirshfeld charges, whose free atoms are spherical, spin-restricted Hartree–Fock ones.", "energies": "Single points on those structures in def2-TZVPD, with no counterpoise correction. ωB97M-V is the main method, and each molecule has the spin that is lowest in it. Open shells are unrestricted, and so is a singlet saddle, pair's complex or molecule with a partly filled d shell, where ωB97X-D3(BJ) finds that lower. Those states were tested for stability only in that functional, from which the others start. The d⁰ molecules of Cr, Ru and Os were tested too, unless a doubt says otherwise, but are taken as open shells only where all four functionals prefer that by 8 kJ/mol or more, since exact exchange favours it. Other singlet molecules are restricted and untested. r²SCAN has no exact exchange, and usually puts barriers too low. Spin–orbit coupling is left out, but for the levels of free O, OH and halogen atoms, which are from separate first-order PBE0 runs in our DFT code.", "CCSD(T)": "On restricted Hartree–Fock orbitals with a frozen core, in def2-TZVPP, plus MP2's change on going to def2-QZVPP. It isn't extrapolated to a complete basis. Transition metals' outer s and p shells, and the d shells of Ga to Br and In to I, are correlated in these valence bases with no counterpoise correction, which overbinds their saddles and complexes (by up to 26 kJ/mol, or 39%, in a few tests in MP2).", "thermal_terms": "Ideal gases at 1 bar, of rigid rotors with unscaled harmonic vibrations, each in one conformer. The entropy of modes under about 100 cm⁻¹ is damped by Grimme's formula. All the methods share these terms.", "rates": "Transition-state theory from the free reactants over each saddle, with Eckart's tunnelling. That is in series with their meeting, as hard spheres 5 Å across, and with the products' parting, by detailed balance with such a meeting (or for a single product, with its falling apart at kT/h). They're forward rates, in the limit of high pressure, with any complex in a steady state. An error of 10 kJ/mol changes one eightfold at 300 °C. The shared entropies' error can be tenfold too, and isn't in the spread."}, "known_errors": ["Against measurements on small molecules, ωB97M-V missed three of our five marks. Its reaction enthalpies are off by 7 kJ/mol on average (8%) in 27 cases with no transition metal, which passed, and by 20 (24%) in 14 with one, which missed. Its 16 rates of abstraction are off threefold on average, which passed. Its 12 other rates are off twentyfold, and their changes between like cases by 106%, which missed. The worst are its only two of transition metals: Ti(NMe2)4 with NH3 is ten million times too slow, for no known reason, and Fe(CO)4 with H2, which changes spin, 20,000 times too fast. Its 20 activation energies are off by 7 kJ/mol (42%), which missed. In that order CCSD(T), which lacks that Ti case, is off by 6%, 16%, elevenfold, eightfold and 21%. Four more cases have no calculated rate. Nearly all the rates are of silanes and germanes, and none is of Mo, W, Ru, Rh or Ir, nor of an exchange between centres, a silylation, an addition to an oxo or a transfer of O.", "In 47 random cases with a rate, most of them small, a separate search from other random starts gave one over ten times higher in 1 (2%), by 300,000 times, and over ten times lower in 2.", "DFT refines only the potential's lowest saddle for a stage, unless that fails. "], "molecules": {"ScBr3": {"spin": "singlet", "reacting_bonds": ["Sc–Br 2.41 Å, order 1.12"], "charges_e": ["Sc +0.59"], "dipole_D": 0.01, "symmetry_number": 6}, "Si2H6": {"spin": "singlet", "reacting_bonds": ["Si–Si 2.33 Å, order 0.95"], "charges_e": ["Si +0.20"], "dipole_D": 0.0, "symmetry_number": 6}, "Sc(SiH3)Br2": {"spin": "singlet", "reacting_bonds": ["Sc–Si 2.67 Å, order 0.94"], "charges_e": ["Sc +0.58"], "dipole_D": 0.56, "symmetry_number": 2}, "SiH3Br": {"spin": "singlet", "reacting_bonds": ["Si–Br 2.21 Å, order 1.13"], "charges_e": ["Si +0.31"], "dipole_D": 1.37, "symmetry_number": 3}}, "reaction_enthalpy_at_298_K_kJ_mol": {"ωB97M-V": 131.5, "PW6B95-D3(BJ)": 137.2, "PBE0-D3(BJ)": 137.4, "r²SCAN-D4": 144.7, "CCSD(T)": 140.4, "range": "13.2 kJ/mol, 10% of their mean size", "signs": "agree"}, "of_which_zero_point_kJ_mol": -1.5, "reaction_entropy_at_298_K_J_mol_K": 23.6, "ωB97M-V_reaction_free_energy_at_1_bar_kJ_mol": {"100 °C": 123.0, "200 °C": 121.0, "300 °C": 119.1, "400 °C": 117.3}, "paths": [{"whole_spin": "singlet", "tries": 216, "path": "The lowest found. A lower one may exist.", "stages": [{"saddle_between": "the reactants' complex and the products' complex, by descents in DFT", "imaginary_mode_cm-1": "192i", "enthalpy_over_the_free_reactants_at_298_K_kJ_mol": {"ωB97M-V": 95.2, "PW6B95-D3(BJ)": 83.4, "PBE0-D3(BJ)": 81.2, "r²SCAN-D4": 88.0, "CCSD(T)": 95.2, "range": "14.0 kJ/mol, 16% of their mean size", "signs": "agree"}, "of_which_zero_point_kJ_mol": 4.2, "entropy_at_298_K_J_mol_K": -162.0, "parting": ["Sc–Br 2.58 Å, order 0.57", "Si–Si 2.68 Å, order 0.49"], "forming": ["Sc–Si 2.59 Å, order 0.65", "Si–Br 2.41 Å, order 0.73"], "other_bonds_between_the_two": ["Sc–Si 3.22 Å, order 0.17", "Sc–H 2.17 Å, order 0.22"], "charge_on_the_first_reactants_atoms_e": -0.08, "structure_Å": "Sc 0.00 0.00 0.00; Br 1.51 0.67 1.98; Br 1.19 -0.03 -2.11; Br -2.07 1.23 0.35; Si 2.27 -1.59 1.63; H 2.76 -1.83 0.26; H 1.76 -2.80 2.36; H 3.47 -1.23 2.44; Si -0.13 -2.46 0.79; H -1.13 -1.84 -0.22; H 0.42 -3.66 0.12; H -0.97 -2.85 1.95"}], "lowest_complexes_found": [{"what": "the reactants' complex", "enthalpy_over_the_free_reactants_at_298_K_kJ_mol": {"ωB97M-V": -47.2, "PW6B95-D3(BJ)": -53.9, "PBE0-D3(BJ)": -52.4, "r²SCAN-D4": -47.5, "range": "6.7 kJ/mol, 13% of their mean size", "signs": "agree"}, "entropy_at_298_K_J_mol_K": -149.0, "parting": ["Sc–Br 2.44 Å, order 1.01", "Si–Si 2.33 Å, order 0.93"], "forming": ["Sc–Si 2.89 Å, order 0.29", "Si–Br 3.57 Å, order 0.03"], "other_bonds_between_the_two": ["Sc–H 2.26 Å, order 0.16", "Sc–H 2.27 Å, order 0.16"], "charge_on_the_first_reactants_atoms_e": -0.21}]}], "rates": {"°C": [100, 200, 300, 400], "log10_rate_constant_cm3_per_molecule_and_s": {"ωB97M-V": [-28.3, -25.3, -23.4, -22.0], "PW6B95-D3(BJ)": [-27.7, -24.2, -22.3, -21.1], "PBE0-D3(BJ)": [-27.7, -24.0, -22.1, -20.9], "r²SCAN-D4": [-28.7, -24.8, -22.8, -21.4], "CCSD(T)": [-28.5, -25.3, -23.4, -22.0], "range": [1.0, 1.3, 1.3, 1.1]}, "ωB97M-V_log10_chance_per_collision": [-18.8, -15.9, -14.0, -12.6], "ωB97M-V_limited_at_300_°C_by": "a saddle", "ωB97M-V_tunnelling_factor_at_the_highest_saddle": [1.0, 1.0, 1.0, 1.0]}, "run_times": ["search over shapes, conformers and spins, with the learned potential OrbMol-v2, 4 runs (4 to 8 atoms): 14 to 17 s each on 4 vCPUs (AMD EPYC, Intel Xeon).", "ωB97X-D3(BJ) relaxations and vibrations, and single points in four functionals, in PySCF, 2 runs (4 to 7 atoms): 132 to 155 s each on 8 vCPUs (AMD EPYC).", "ωB97X-D3(BJ) relaxations and vibrations, and single points in four functionals, in PySCF, 2 runs (5 to 8 atoms): 60 s each on 4 vCPUs (AMD EPYC).", "search for a reaction's path, with the learned potential OrbMol-v2, 2 runs (12 atoms): 190 to 487 s each on 16 vCPUs (AMD EPYC).", "ωB97X-D3(BJ) saddle search and vibrations, and single points in four functionals, in PySCF (12 atoms): 4,390 s on 8 vCPUs (AMD EPYC).", "ωB97X-D3(BJ) relaxation of a complex, its vibrations, and single points in four functionals, in PySCF (12 atoms): 1,486 s on 8 vCPUs (AMD EPYC).", "CCSD(T) in a triple-zeta basis, and MP2 in that and a quadruple-zeta one, in PySCF (12 atoms): 2,920 s on 32 vCPUs (AMD EPYC).", "CCSD(T) in a triple-zeta basis, and MP2 in that and a quadruple-zeta one, in PySCF (4 atoms): 346 s on 8 vCPUs (AMD EPYC).", "CCSD(T) in a triple-zeta basis, and MP2 in that and a quadruple-zeta one, in PySCF, 2 runs (5 to 8 atoms): 31 to 59 s each on 4 vCPUs (AMD EPYC).", "CCSD(T) in a triple-zeta basis, and MP2 in that and a quadruple-zeta one, in PySCF (7 atoms): 386 s on 16 vCPUs (AMD EPYC)."]}